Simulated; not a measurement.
{"formula": "Cm2CF2", "space_group": "P-3m1", "property": "effective masses", "method": {"name": "r²SCAN without spin–orbit coupling or phonons, as the bare bands' conductivity masses, averaged over each edge's carriers at 300 K", "program": "The DFT code and BoltzTraP2 26.3.1", "known_error": "We have no test on magnets or on f bands, whose masses depend strongly on the functional."}, "notes": ["A carrier's mass is the harmonic mean over directions.", "The distance to the next band is the least at one k-point, among the states within 0.1 eV of the edge.", "The masses are averaged over magnetic domains.", "The moments are held in their order, which a real crystal may have lost at 300 K. Another order, even of nearly the same energy, can halve or double a heavy mass.", "Values are capped at 50 mₑ. A heavier mass is only rough, and the interpolation's noise can make it far too light.", "In reality an actinide's 5f bands are much changed by spin–orbit coupling and by correlation, which are left out, so the figures for any edge that is made of them are only a rough guide.", "The remaining notes are on the crystal's structure and ground state.", "Nearly all the compounds of Cm from which the hull is built are copies of like elements' compounds, so a missing competing phase is likelier than usual.", "The gap in r²SCAN is typically 20 to 30% too narrow, by our tests.", "With spin–orbit coupling a gap in r²SCAN is usually too narrow, so it needn't be nearer the real one than the gap without.", "r²SCAN can choose the wrong magnetic order, or give one to a crystal that really has none."], "structure": {"cell": {"a": 3.788, "c": 6.557}, "sites": [["Cm", "2d", "1/3", "2/3", 0.2129], ["C", "1a", 0, 0, 0], ["F", "2d", "1/3", "2/3", 0.6116]], "relaxed_in": "r²SCAN", "starting_structure": "a guess, made by putting other elements into another crystal's structure, with its cell estimated from like compounds, by learned potentials and a fit to DFT's volumes"}, "values": {"electron_mass_mₑ": 0.68, "electron_masses_by_direction_mₑ": {"in the ab plane": 0.59, "along c": 0.97}, "electron_density_of_states_mass_mₑ": 0.92, "effective_density_of_conduction_states_at_300_K_per_cm3": 2.2e+19, "distance_to_the_next_conduction_band_of_its_spin_eV": 0.0, "hole_mass_mₑ": 2.0, "hole_masses_by_direction_mₑ": {"in the ab plane": 1.4, "along c": "over 50"}, "hole_density_of_states_mass_mₑ": 6.2, "effective_density_of_valence_states_at_300_K_per_cm3": 3.9e+20, "distance_to_the_next_valence_band_of_its_spin_eV": 0.02}, "ground_state": {"method": "r²SCAN", "program": "dft", "energy_above_hull_meV_per_atom": 0, "magnetic_order": "antiferromagnetic"}, "notes_on_the_results": {"notes": ["Holes: 1.38 mₑ in the ab plane and 86 along c, with a harmonic mean of 2.05. Their density-of-states mass, with all bands and valleys, is 6.21 mₑ. At the edge's own wavevector, the next band of its spin lies 0.25 eV lower. Among the states within 0.1 eV of the edge, that vertical distance falls to about 0.02 eV.", "The magnetic cell is twice as large as the crystal's primitive cell. That folds the bands, so the next band can be the same one, brought from another wavevector."]}, "run_times": {"this_property": ["r²SCAN single point with band energies, 6 runs (10 atoms, 288 k-points, spin-polarised): from 41 s (bands at 95 k-points) to 60 s (bands at 320 k-points) on 16 vCPUs (Intel Xeon), summing to 4.8 min.", "BoltzTraP2, band interpolation and Boltzmann transport (10 atoms, 12 bands, 602 irreducible k-points): 12 s on 4 vCPUs (AMD EPYC).", "Together these used 77 vCPU-minutes."]}}